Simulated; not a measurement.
{"reaction": "H2O + Si(OH)3(Si(OH)3) → SiH(OH)3 + Si(OH)4", "site": "Si(OH)3(Si(OH)3) stands for an oxygen vacancy, which is an Si–Si bond. The surface is silica.", "what": "Exchange. It breaks H–O and Si–Si, and makes H–Si and Si–O.", "about": "In area-selective deposition, unwanted growth often starts at a few sites or flaws of the surface that should stay bare. This is one first reaction at such a site, of a precursor, a fragment of one, an inhibitor, a co-reactant or a by-product. The second reactant is a small molecule that stands for one site of a surface, and its other groups only cap the bonds that would go on into the solid. It's free in the gas, so it lacks the solid's stiffness, crowding and neighbouring sites, and a cap that bends round and binds can set a value or a trend. Each molecule is taken as a monomer, though some dimerise, as many of Al's do. The entropies and rates are those of two free molecules, so they don't give a chance of sticking to a surface. The reaction was listed by rule, so the same pair may react faster in another way, and its molecules may never have been made. A complex may be held by a cap, and needn't be the lowest. Formulas show which atoms were joined at the start, and no multiple bonds.", "method": {"program": "PySCF 2.15.1, in Gaussian basis sets with density fitting. Elements beyond Kr have scalar-relativistic core potentials, and lighter ones no relativity.", "search": "The learned potential OrbMol-v2 searched each molecule's shapes, conformers and spins. It sought the path from random guesses with the bonds half made, and by drawing the free molecules together, and followed each saddle down on both sides. Isomers of one complex are taken to interconvert freely.", "structures": "The lowest few forms of each molecule and the lowest path's saddles were relaxed in ωB97X-D3(BJ), in def2-TZVP with def2-SVP on C and H. So were that path's intermediates, and the reactants' complex and the deepest one where the potential binds them by over 34 kJ/mol, in one whole spin. That functional also gave the harmonic vibrations (by finite differences), the dipoles, the Mayer bond orders and the Hirshfeld charges, whose free atoms are spherical, spin-restricted Hartree–Fock ones.", "energies": "Single points on those structures in def2-TZVPD, with no counterpoise correction. ωB97M-V is the main method, and each molecule has the spin that is lowest in it. Open shells are unrestricted, and so is a singlet saddle, pair's complex or molecule with a partly filled d shell, where ωB97X-D3(BJ) finds that lower. Those states were tested for stability only in that functional, from which the others start. The d⁰ molecules of Cr, Ru and Os were tested too, unless a doubt says otherwise, but are taken as open shells only where all four functionals prefer that by 8 kJ/mol or more, since exact exchange favours it. Other singlet molecules are restricted and untested. r²SCAN has no exact exchange, and usually puts barriers too low. Spin–orbit coupling is left out, but for the levels of free O, OH and halogen atoms, which are from separate first-order PBE0 runs in our DFT code.", "CCSD(T)": "On restricted Hartree–Fock orbitals with a frozen core, in def2-TZVPP, plus MP2's change on going to def2-QZVPP. It isn't extrapolated to a complete basis. Transition metals' outer s and p shells, and the d shells of Ga to Br and In to I, are correlated in these valence bases with no counterpoise correction, which overbinds their saddles and complexes (by up to 26 kJ/mol, or 39%, in a few tests in MP2).", "thermal_terms": "Ideal gases at 1 bar, of rigid rotors with unscaled harmonic vibrations, each in one conformer. The entropy of modes under about 100 cm⁻¹ is damped by Grimme's formula. All the methods share these terms.", "rates": "Transition-state theory from the free reactants over each saddle, with Eckart's tunnelling. That is in series with their meeting, as hard spheres 5 Å across, and with the products' parting, by detailed balance with such a meeting (or for a single product, with its falling apart at kT/h). They're forward rates, in the limit of high pressure, with any complex in a steady state. An error of 10 kJ/mol changes one eightfold at 300 °C. The shared entropies' error can be tenfold too, and isn't in the spread."}, "known_errors": ["Against measurements on small molecules, ωB97M-V missed three of our five marks. Its reaction enthalpies are off by 7 kJ/mol on average (8%) in 27 cases with no transition metal, which passed, and by 20 (24%) in 14 with one, which missed. Its 16 rates of abstraction are off threefold on average, which passed. Its 12 other rates are off twentyfold, and their changes between like cases by 106%, which missed. The worst are its only two of transition metals: Ti(NMe2)4 with NH3 is ten million times too slow, for no known reason, and Fe(CO)4 with H2, which changes spin, 20,000 times too fast. Its 20 activation energies are off by 7 kJ/mol (42%), which missed. In that order CCSD(T), which lacks that Ti case, is off by 6%, 16%, elevenfold, eightfold and 21%. Four more cases have no calculated rate. Nearly all the rates are of silanes and germanes, and none is of Mo, W, Ru, Rh or Ir, nor of an exchange between centres, a silylation, an addition to an oxo or a transfer of O.", "In 47 random cases with a rate, most of them small, a separate search from other random starts gave one over ten times higher in 1 (2%), by 300,000 times, and over ten times lower in 2.", "DFT refines only the potential's lowest saddle for a stage, unless that fails. ", "No site's model was checked against a measurement on a surface. So a small difference between two sites may be chance."], "molecules": {"H2O": {"spin": "singlet", "reacting_bonds": ["H–O 0.96 Å, order 1.00"], "dipole_D": 2.05, "symmetry_number": 2}, "Si(OH)3(Si(OH)3)": {"spin": "singlet", "reacting_bonds": ["Si–Si 2.32 Å, order 0.88"], "charges_e": ["Si +0.42"], "dipole_D": 0.12, "symmetry_number": 2}, "SiH(OH)3": {"spin": "singlet", "reacting_bonds": ["H–Si 1.48 Å, order 0.96"], "dipole_D": 1.63, "symmetry_number": 1}, "Si(OH)4": {"spin": "singlet", "reacting_bonds": ["Si–O 1.64 Å, order 1.25"], "charges_e": ["Si +0.57"], "dipole_D": 0.01, "symmetry_number": 2}}, "reaction_enthalpy_at_298_K_kJ_mol": {"ωB97M-V": -140.8, "PW6B95-D3(BJ)": -133.6, "PBE0-D3(BJ)": -122.7, "r²SCAN-D4": -136.7, "CCSD(T)": -140.9, "range": "18.2 kJ/mol, 13% of their mean size", "signs": "agree"}, "of_which_zero_point_kJ_mol": 0.9, "reaction_entropy_at_298_K_J_mol_K": 19.8, "ωB97M-V_reaction_free_energy_at_1_bar_kJ_mol": {"100 °C": -148.9, "200 °C": -151.7, "300 °C": -154.7, "400 °C": -157.7}, "paths": [{"whole_spin": "singlet", "tries": 224, "path": "The lowest found. A lower one may exist.", "stages": [{"imaginary_mode_cm-1": "305i", "enthalpy_over_the_free_reactants_at_298_K_kJ_mol": {"ωB97M-V": 114.8, "PW6B95-D3(BJ)": 117.9, "PBE0-D3(BJ)": 116.4, "r²SCAN-D4": 111.7, "CCSD(T)": 128.8, "range": "17.1 kJ/mol, 15% of their mean size", "signs": "agree"}, "of_which_zero_point_kJ_mol": 10.7, "entropy_at_298_K_J_mol_K": -167.4, "parting": ["H–O 1.00 Å, order 0.80", "Si–Si 2.80 Å, order 0.61"], "forming": ["H–Si 2.33 Å, order 0.19", "Si–O 1.85 Å, order 0.66"], "charge_on_the_first_reactants_atoms_e": 0.25, "structure_Å": "O 0.00 0.00 0.00; H -0.07 0.60 -0.80; H -0.72 -0.64 0.14; O 3.01 2.11 -1.65; H 3.18 3.03 -1.88; Si 1.58 1.43 -2.22; O 0.80 2.82 -2.74; H 0.02 2.68 -3.29; O 1.95 0.53 -3.59; H 2.49 0.94 -4.28; Si 1.63 -0.75 -0.46; O 2.89 0.02 0.20; H 3.20 0.83 -0.24; O 1.27 -1.95 0.63; H 1.74 -2.78 0.48; O 1.73 -1.63 -1.84; H 1.91 -1.12 -2.65"}], "lowest_complexes_found": [{"what": "the products' complex", "enthalpy_over_the_free_reactants_at_298_K_kJ_mol": {"ωB97M-V": -184.0, "PW6B95-D3(BJ)": -173.8, "PBE0-D3(BJ)": -167.4, "r²SCAN-D4": -182.6, "range": "16.6 kJ/mol, 9% of their mean size", "signs": "agree"}, "entropy_at_298_K_J_mol_K": -150.8, "parting": ["H–O 4.34 Å, order 0.00", "Si–Si 4.10 Å, order 0.00"], "forming": ["H–Si 1.47 Å, order 0.97", "Si–O 1.65 Å, order 1.15"], "charge_on_the_first_reactants_atoms_e": -0.17}, {"what": "the reactants' complex", "enthalpy_over_the_free_reactants_at_298_K_kJ_mol": {"ωB97M-V": -38.7, "PW6B95-D3(BJ)": -35.9, "PBE0-D3(BJ)": -41.7, "r²SCAN-D4": -42.1, "range": "6.2 kJ/mol, 16% of their mean size", "signs": "agree"}, "entropy_at_298_K_J_mol_K": -135.7, "parting": ["H–O 0.98 Å, order 0.97", "Si–Si 2.33 Å, order 0.87"], "forming": ["H–Si 3.05 Å, order 0.00", "Si–O 3.58 Å, order 0.04"], "charge_on_the_first_reactants_atoms_e": 0.04}]}], "rates": {"°C": [100, 200, 300, 400], "log10_rate_constant_cm3_per_molecule_and_s": {"ωB97M-V": [-31.2, -27.6, -25.2, -23.6], "PW6B95-D3(BJ)": [-31.6, -27.9, -25.5, -23.8], "PBE0-D3(BJ)": [-31.4, -27.8, -25.4, -23.7], "r²SCAN-D4": [-30.7, -27.3, -25.0, -23.3], "CCSD(T)": [-33.1, -29.1, -26.5, -24.6], "range": [2.4, 1.8, 1.5, 1.3]}, "ωB97M-V_log10_chance_per_collision": [-21.9, -18.4, -16.1, -14.4], "ωB97M-V_limited_at_300_°C_by": "a saddle", "ωB97M-V_tunnelling_factor_at_the_highest_saddle": [1.1, 1.0, 1.0, 1.0]}, "run_times": ["search over shapes, conformers and spins, with the learned potential OrbMol-v2, 4 runs (3 to 14 atoms): 13 to 56 s each on 4 vCPUs (AMD EPYC, Intel Xeon).", "ωB97X-D3(BJ) relaxations and vibrations, and single points in four functionals, in PySCF, 2 runs (3 to 8 atoms): 18 to 155 s each on 4 vCPUs (AMD EPYC, Intel Xeon).", "ωB97X-D3(BJ) relaxations and vibrations, and single points in four functionals, in PySCF, 2 runs (9 to 14 atoms): 128 to 511 s each on 8 vCPUs (AMD EPYC).", "search for a reaction's path, with the learned potential OrbMol-v2, 2 runs (17 atoms): 658 to 854 s each on 16 vCPUs (AMD EPYC).", "ωB97X-D3(BJ) saddle search and vibrations, and single points in four functionals, in PySCF (17 atoms): 1,013 s on 16 vCPUs (AMD EPYC).", "ωB97X-D3(BJ) relaxation of a complex, its vibrations, and single points in four functionals, in PySCF, 2 runs (17 atoms): 909 to 1,036 s each on 16 vCPUs (AMD EPYC).", "CCSD(T) in a triple-zeta basis, and MP2 in that and a quadruple-zeta one, in PySCF (17 atoms): 2,694 s on 32 vCPUs (AMD EPYC).", "CCSD(T) in a triple-zeta basis, and MP2 in that and a quadruple-zeta one, in PySCF (3 atoms): 5 s on 4 vCPUs (AMD EPYC).", "CCSD(T) in a triple-zeta basis, and MP2 in that and a quadruple-zeta one, in PySCF (14 atoms): 1,543 s on 16 vCPUs (AMD EPYC).", "CCSD(T) in a triple-zeta basis, and MP2 in that and a quadruple-zeta one, in PySCF, 2 runs (8 to 9 atoms): 144 to 272 s each on 8 vCPUs (AMD EPYC)."]}